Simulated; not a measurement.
{"material": "Pm-3m CsPbF₃(110) on F-43m InSb(110)", "family": "junctions of semiconductors and insulators", "design": {"substrate": "InSb", "film": "CsPbF3", "fit": 1}, "method": "One abrupt interface between two stoichiometric slabs in vacuum, at 0 K, with the film strained to the substrate. Indices are on the axes of each space group's standard setting. Each crystal was relaxed beforehand in r²SCAN+rVV10 in VASP. The learned potential PET-MAD ranked its faces and endings, and with D3 chose the arrangement, and but for magnetic metals and some other magnets set the film's thinning and inner displacements and each slab's far face, which DFT holds as they are. r²SCAN+rVV10 in our DFT code (PAW, 480 eV, dipole correction) relaxed up to 6 Å on each side of the interface, and the same atoms of each slab alone, for up to three pairs of endings. The values are those of the pair with the highest work of separation less the cost of its two cuts, which is the potential's less what the bare slabs gain in DFT. Band edges are those of the unstrained bulk crystals in HSE06, plus any spin–orbit shift, lined up by the atoms' potentials in each slab's middle, and followed to the interface along any field there. The spin–orbit shifts of InSb and CsPbF₃ are HSE06's own, on that build. They're how far the whole zone's edges move, against the mean potential, when the coupling is turned on.", "check_against_measurements": {"summary": "The valence offsets were compared with published measurements on 103 pairs, whatever face was measured, and the conduction offsets on 40, many of them derived from measured gaps. They were 0.91 and 0.93 eV off (root mean square). Half of the valence offsets were within 0.38 eV, but 19 missed by over 1 eV, and the worst by 3.9 eV. Sorted afterwards, those with a face that is said to be made neutral by a partly filled plane, or with a warning of a field, did no better than predicting no change, and those with a gap of over 6 eV were about 1.2 eV off. The work and the dipole are unchecked. About a fifth of the library was added after this comparison: most of its magnets, ordered alloys and semimetals, every crystal of over 24 atoms, and those with Pr, Nd or a noble gas.", "properties": {"valence offset": {"bar": "missed, with a mean error in a change of 0.92 eV, against a bar of 0.35 and 1.76 for predicting no change", "least_change_taken_as_resolved": "0.95 eV"}, "conduction offset": {"bar": "missed, with a mean error in a change of 0.70 eV, against a bar of 0.35 and 1.42 for predicting no change", "least_change_taken_as_resolved": "0.95 eV"}}}, "known_limit": "Our DFT code often warns that a k-mesh, which is shifted off Γ, lacks the crystal's symmetry. For 107 bulk crystals with that warning, the HSE06 gaps were within 0.1 eV of VASP's. Its effect on the slabs is untested.", "warnings": ["Nothing tests how far the two crystals would react in time, or whether this interface could be grown. Other faces, endings or oxygen contents can give very different values."], "caution": "Some of these results are doubtful; see the notes after them.", "substrate": {"formula": "InSb", "space_group": "F-43m", "lattice_lengths_A": [6.528, 6.528, 6.528], "face": "(110)", "cells_in_the_ending": 1, "outer_planes_before_relaxing": "InSb, InSb at 2.3 Å", "on_the_relaxed_bare_face": "each element's outermost atom lies at a depth of 0.0 Å for Sb and 0.8 Å for In", "hse06_gap_eV": 0.06, "r2scan_rvv10_gap_without_spin_orbit_coupling_eV": 0.09, "spin_orbit_coupling_included": true, "bare_ionisation_energy_eV": 4.57, "bare_electron_affinity_eV": 4.51}, "film": {"formula": "CsPbF3", "space_group": "Pm-3m", "lattice_lengths_A": [4.801, 4.801, 4.801], "face": "(110)", "cells_in_the_ending": 1, "outer_planes_before_relaxing": "F, CsPbF at 1.7 Å (the cut goes through a plane of F₂, and leaves it partly filled, with F)", "on_the_relaxed_bare_face": "each element's outermost atom lies at a depth of 0.0 Å for F, 0.8 Å for Pb and 1.2 Å for Cs", "note": "The lattice lengths are the unstrained crystal's, and the bare levels the strained film's.", "hse06_gap_eV": 2.59, "r2scan_rvv10_gap_without_spin_orbit_coupling_eV": 3.04, "spin_orbit_coupling_included": true, "bare_ionisation_energy_eV": 5.07, "bare_electron_affinity_eV": 2.48}, "fit": "1 cell of CsPbF₃(110) on 1 of InSb(110), with [001] along [1-10], in 30.1 Å² and 50 atoms; the film is strained by −3.9% and −3.9% in the plane and +4.0% along its normal", "values": {"valence_offset_eV": -1.95, "conduction_offset_eV": 0.58, "work_of_separation_J_per_m2": 0.61, "shortest_distance_across_A": 2.2, "interface_dipole_eV": -1.45, "alignment": "straddling (type I), with the lower conduction edge in InSb and the higher valence edge in InSb"}, "standard_errors": {}, "definitions": {"valence_offset_eV": "The film's valence edge less the substrate's.", "conduction_offset_eV": "The film's conduction edge less the substrate's.", "work_of_separation_J_per_m2": "The energy to part the interface into two relaxed slabs, with the film still strained.", "shortest_distance_across_A": "The shortest distance between an atom of the substrate and one of the film.", "interface_dipole_eV": "How far joining raises the film's levels against the substrate's, from where a common vacuum level puts them."}, "search": ["the learned potential PET-MAD, with D3's dispersion, relaxed 32 placings, and has a work of separation of 0.61 J/m² for this one", "InSb ends, before relaxing and in one cell of its face, in InSb, InSb at 2.3 Å", "CsPbF₃ ends, before relaxing and in one cell of its face, in F, CsPbF at 1.7 Å (the cut goes through a plane of F₂, and leaves it partly filled, with F)"], "other_endings": [], "bonding": "shortest distance across 2.20 Å (F–In, the film's atom first); contacts within 1.17 times their covalent radii and 0.7 Å of both atoms' shortest: F–In 3.3 per nm² at 2.20 Å, Cs–Sb 3.3 per nm² at 3.67 Å", "structure": {"cell_A": [[4.616, 0.0, 0.0], [0.0, 6.528, 0.0], [0.0, 0.0, 56.0]], "symbols": "In Sb In Sb In Sb In Sb In Sb In Sb In Sb In Sb In Sb In Sb F Cs Pb F F F Cs Pb F F F Cs Pb F F F Cs Pb F F F Cs Pb F F F Cs Pb F F", "substrate_atoms": 20, "positions_from_the_learned_potential_A": [[2.3, 3.73, 7.7], [0.0, 5.1, 6.88], [0.01, 6.47, 9.39], [2.31, 1.58, 9.48], [2.31, 3.26, 11.75], [0.0, 4.9, 11.75], [0.0, 0.0, 14.06], [2.31, 1.63, 14.06], [2.31, 3.26, 16.37], [0.0, 4.9, 16.37], [0.0, 0.0, 18.68], [2.31, 1.63, 18.68], [2.31, 3.26, 20.99], [0.0, 4.9, 20.99], [0.0, 0.0, 23.29], [2.31, 1.63, 23.29], [2.29, 3.24, 25.62], [4.6, 4.87, 25.57], [4.6, 0.25, 27.64], [2.3, 1.83, 28.03], [4.6, 2.35, 49.12], [2.29, 3.52, 47.91], [4.6, 0.27, 48.29], [2.29, 0.42, 47.78], [4.59, 5.18, 46.4], [4.6, 1.51, 46.44], [2.3, 0.15, 44.68], [4.61, 3.4, 44.72], [2.3, 3.54, 44.31], [4.6, 1.74, 43.0], [4.6, 5.0, 43.0], [2.29, 3.37, 41.24], [4.6, 0.11, 41.24], [2.29, 0.11, 41.24], [4.6, 5.0, 39.47], [4.6, 1.74, 39.47], [2.29, 0.11, 37.7], [4.6, 3.37, 37.7], [2.29, 3.37, 37.7], [4.6, 1.74, 35.94], [4.6, 5.0, 35.94], [2.29, 3.38, 34.26], [4.61, 0.11, 34.24], [2.3, 0.15, 34.65], [4.61, 4.85, 32.44], [4.6, 1.85, 32.42], [2.3, 0.07, 31.23], [4.61, 3.41, 30.63], [2.3, 3.58, 31.31], [4.61, 5.67, 29.52]], "relaxed_positions_A": [[2.3, 3.73, 7.7], [0.0, 5.1, 6.88], [0.01, 6.47, 9.39], [2.31, 1.58, 9.48], [2.31, 3.26, 11.75], [0.0, 4.9, 11.75], [0.0, 0.0, 14.06], [2.31, 1.63, 14.06], [2.31, 3.26, 16.37], [0.0, 4.9, 16.37], [0.0, 0.0, 18.68], [2.31, 1.63, 18.68], [2.31, 3.26, 20.99], [0.0, 4.9, 20.99], [0.0, 0.0, 23.29], [2.31, 1.63, 23.29], [2.3, 3.24, 25.62], [4.61, 4.88, 25.59], [4.61, 0.26, 27.65], [2.3, 1.86, 28.06], [4.6, 2.35, 49.1], [2.3, 3.52, 47.89], [4.6, 0.26, 48.27], [2.29, 0.42, 47.76], [4.6, 5.17, 46.38], [4.6, 1.51, 46.42], [2.3, 0.15, 44.66], [4.61, 3.4, 44.71], [2.31, 3.54, 44.3], [4.61, 1.73, 42.99], [4.61, 5.0, 42.99], [2.3, 3.37, 41.22], [4.61, 0.1, 41.22], [2.3, 0.1, 41.22], [4.61, 5.0, 39.45], [4.61, 1.73, 39.45], [2.3, 0.1, 37.69], [4.61, 3.37, 37.69], [2.3, 3.37, 37.69], [4.61, 1.73, 35.92], [4.61, 5.0, 35.92], [2.3, 3.37, 34.22], [4.61, 0.11, 34.24], [2.3, 0.14, 34.68], [4.61, 4.83, 32.46], [4.61, 1.86, 32.44], [2.3, 0.05, 31.25], [4.61, 3.42, 30.63], [2.3, 3.59, 31.32], [4.61, 5.67, 29.56]], "largest_force_eV_per_A": 0.079}, "notes_on_the_results": {"warnings": ["Spin–orbit coupling may close or invert InSb's gap, so its edges may be out by a few tenths of an eV.", "In the slab of CsPbF₃, the elements' potentials have shifted from the bulk's by amounts that differ by 0.37 eV, and their mean places its edges.", "CsPbF₃'s bare levels, and so the dipole, are those of its partly filled plane, and may be far from a real surface's. So may the line-up, where the crystals hardly bond.", "The comparison with measurements had no search of the whole zone, and took every spin–orbit shift from r²SCAN, so it doesn't test how the edges of InSb and CsPbF₃ are found here."]}, "run_times": ["structure search with the learned potential PET-MAD and D3 (50 atoms): 126 s on 16 vCPUs (AMD EPYC).", "r²SCAN+rVV10 potentials and edges of a bulk crystal in our DFT code, 2 runs (2 to 5 atoms): 5 s each on 16 vCPUs (AMD EPYC).", "HSE06 band edges of a bulk crystal in our DFT code, 2 runs (2 to 5 atoms): 5 to 6 s each on 16 vCPUs (AMD EPYC).", "r²SCAN+rVV10 relaxation of a slab in our DFT code, 3 runs (20 to 50 atoms): 47 to 154 s each on 16 vCPUs (Intel Xeon).", "r²SCAN+rVV10 single point of a slab in our DFT code, 3 runs (20 to 50 atoms): 15 to 89 s each on 16 vCPUs (AMD EPYC, Intel Xeon).", "HSE06 band edges of InSb, at listed points and over the zone, in our DFT code (2 atoms): 8 s on 16 vCPUs (AMD EPYC).", "HSE06 band edges of InSb over the zone, without and with spin–orbit coupling, each started from r²SCAN, in our DFT code (2 atoms): 74 s on 16 vCPUs (Intel Xeon).", "HSE06 band edges of CsPbF₃, at listed points and over the zone, in our DFT code (5 atoms): 9 s on 16 vCPUs (AMD EPYC).", "HSE06 band edges of CsPbF₃ over the zone, without and with spin–orbit coupling, each started from r²SCAN, in our DFT code (5 atoms): 24 s on 16 vCPUs (Intel Xeon)."]}